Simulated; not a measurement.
{"property": "nucleation of a metal on a surface: a small cluster, flat against heaped", "metal": "Sn", "atoms": 5, "substrate": "Si(100)-(2×1), with one H on each dimer atom", "series": ["Sn clusters on Si(100)-(2×1), with one H on each dimer atom, by the number of atoms", "Clusters of 5 atoms on Si(100)-(2×1), with one H on each dimer atom, by the metal", "Clusters of 5 Sn atoms, by the substrate"], "slab": "The slab was cut from the bulk crystal, with 7 atomic layers and an H-capped back. The lowest 2 layers and their H are held. Its cell has 80 atoms. This is the flat monohydride, whereas a wafer that was last cleaned in HF is rougher and richer in H.", "method": "Plane-wave PAW DFT, with a dipole correction, a 2×2 k-mesh shifted off Γ and 0.03 eV of Gaussian smearing, from which the energies are extrapolated to none. r²SCAN+rVV10 (cutoff 510 eV) chose the structures. PBEsol (510 eV) and rev-vdW-DF2 (510 eV) relaxed those again wherever they give a value, with no wider search. All are on r²SCAN+rVV10's lattice. In the DFT code each final energy had a search for lower electronic states with collinear spins, which doesn't try every magnetic order. There is no spin–orbit, zero-point or thermal term, and no vibrations were calculated. The free atom is in each method's lowest state, which needn't be the real atom's.", "search": "The learned potentials PET-MAD-S v1.6.0 and PET-OMat-S v1.0.0 (with D3) and a third one relaxed 470 random, grown and altered starts, and any that split or came within 4.3 Å of its periodic image was dropped. r²SCAN+rVV10 at 450 eV on a 1×1 k-mesh shifted off Γ began to relax 21 of their low structures, and went on with 8, of which 5 had the full settings. A potential also chose some of the relaxations' steps, but every structure here ends on DFT's own forces (at most 0.06 eV/Å, or 0.08 in the other relaxed methods).", "definitions": "A cluster is heaped if an atom sits on top of others, or stands over 1.2 Å above one and clearly further from the slab, so an upright one counts. Any other is called flat, and can be tilted, puckered or even three-dimensional. Either may be a saddle. One under which a bond of the slab has parted counts apart, as reacted. Reactions, alloying and defects weren't searched for. But for their difference, the energies are of the lower of flat and heaped, and a positive binding is a gain.", "known_errors": "This method missed our own marks against measurements. In r²SCAN+rVV10, dimers' binding on metals had a median error of 47% (0.09 eV; always guessing the measured median gives 34%), too strong in 6 of 14, with the right sign in 10 of 11 changes over 0.1 eV. Lone atoms' binding, nearly all on metals, had a median error of 26% (0.53 eV; always guessing the measured median gives 15%), too strong in 21 of 26, with the right sign in 48 of 62 changes over 0.1 eV. Whether the flat cluster of six is the lower gave the observed wetting in 50 of 59 pairs, and wrongly said 'wets' in 9 and 'does not wet' in 0, while guessing that metals alone are wetted gets 50. No nitride, silica or passivated face was among these. A search of twice the effort from another seed, on 25 random pairs of this sort, ended over 0.1 eV lower for 8 of 129 structures and as much higher for 1 (by at most 1.2 eV, or 11% of that one's binding against free atoms). It found 6 forms that the first hadn't, and missed 3. With a denser mesh (and a metal one layer thicker) or a wider sheet, the binding per atom of 12 clusters of four against free atoms moved by at most 0.09 eV (2%). Heaped less flat moved by at most 0.11 eV (10% of its mean size), but for one case whose new search missed the lowest heap, by 2.0 eV.", "doubts": ["Some of these results are doubtful; see the notes after them."], "note": "Its flat form's atoms differ in height by 0.9 Å, so that form isn't a level layer.", "energies_eV": {"heaped less flat, for the whole cluster (positive if flat is lower)": {"r²SCAN+rVV10": -0.97, "PBEsol": -1.18, "rev-vdW-DF2": -0.96}, "binding per atom, against lone adatoms": {"r²SCAN+rVV10": 1.55, "PBEsol": 1.17, "rev-vdW-DF2": 1.44}, "binding of the last atom, against a lone adatom": {"r²SCAN+rVV10": 2.15, "PBEsol": 1.7, "rev-vdW-DF2": 1.99}, "binding per atom, against free atoms": {"r²SCAN+rVV10": 2.58, "PBEsol": 2.78, "rev-vdW-DF2": 2.58}, "binding against two clusters, of 3 and 2 atoms": {"r²SCAN+rVV10": 2.68, "PBEsol": 2.36, "rev-vdW-DF2": 2.44}}, "agreement_on_the_sign": {"heaped less flat, for the whole cluster (positive if flat is lower)": "all 3 methods agree", "binding per atom, against lone adatoms": "all 3 methods agree"}, "reacted_over_the_lowest_intact_in_r²SCAN+rVV10_eV": -0.56, "structures_in_r²SCAN+rVV10": {"surface_cell_ang": [[10.87, 0.0], [0.0, 10.87]], "flat": {"shape": "three-dimensional", "raised_atoms": 0, "distances_between_neighbours_ang": [2.83, 2.84, 2.85, 2.86, 2.87, 2.99, 2.99], "each_atom's_nearest_in_the_slab_ang": ["H 2.81", "H 2.70", "H 3.37", "H 3.44", "H 3.14, H 3.18"], "heights_over_the_clean_slab's_highest_atom_but_H_ang": [4.09, 4.0, 3.45, 4.38, 3.43], "largest_move_of_a_slab_atom_but_H_ang": 0.03, "bader_charge_e": 0.12, "atoms'_Hirshfeld_moments_muB": [0.1, 0.3, 0.3, 0.6, 0.7], "moment_of_the_cell_muB": 2.0, "highest_filled_and_lowest_empty_level_on_the_mesh_from_the_vacuum_eV": [-4.71, -3.96], "binding_within_the_cluster_lifted_off_and_frozen_eV": 11.4, "binding_of_that_frozen_cluster_to_the_slab_eV": 0.54, "distance_to_its_periodic_image_ang": 5.8, "atoms_from_its_middle_ang": ["Sn -0.29 1.09 0.22", "Sn 1.77 -1.08 0.13", "Sn -0.96 -1.76 -0.42", "Sn -2.92 0.09 0.51", "Sn 2.41 1.66 -0.44"], "nearest_slab_atoms_ang": ["H 2.01 -1.72 -2.48", "H -0.97 1.32 -2.50", "H 4.73 1.02 -2.46", "H 1.73 4.01 -2.47", "H -0.73 -4.43 -2.47"]}, "heaped": {"shape": "three-dimensional", "raised_atoms": 4, "distances_between_neighbours_ang": [2.82, 2.82, 2.82, 2.82, 2.83, 2.83, 3.46, 3.71], "each_atom's_nearest_in_the_slab_ang": ["H 3.25", "H 3.59", "H 3.77", "H 3.09", "H 2.41, H 2.45"], "heights_over_the_clean_slab's_highest_atom_but_H_ang": [3.18, 4.88, 4.25, 4.42, 1.6], "largest_move_of_a_slab_atom_but_H_ang": 0.12, "bader_charge_e": 0.13, "atoms'_Hirshfeld_moments_muB": [0.0, 0.0, 0.0, 0.0, 0.0], "moment_of_the_cell_muB": 0.0, "highest_filled_and_lowest_empty_level_on_the_mesh_from_the_vacuum_eV": [-5.05, -3.81], "binding_within_the_cluster_lifted_off_and_frozen_eV": 12.32, "binding_of_that_frozen_cluster_to_the_slab_eV": 0.6, "distance_to_its_periodic_image_ang": 8.0, "atoms_from_its_middle_ang": ["Sn 1.11 1.23 -0.49", "Sn -1.12 1.58 1.21", "Sn -1.13 -1.18 0.58", "Sn 1.70 -1.23 0.76", "Sn -0.56 -0.40 -2.07"], "nearest_slab_atoms_ang": ["H 1.28 -1.93 -2.22", "H -2.14 1.47 -2.22", "Si 1.52 -2.16 -3.70", "Si -2.37 1.73 -3.69", "H 3.82 1.04 -2.26", "H 0.83 4.02 -2.26"]}, "reacted": {"shape": "three-dimensional", "distances_between_neighbours_ang": [2.84, 2.89, 2.91, 2.92, 2.94, 3.14, 3.23, 3.24, 3.39], "each_atom's_nearest_in_the_slab_ang": ["H 1.96", "H 2.84, H 3.08, H 3.12", "H 3.52", "Si 2.90, H 3.23, H 3.23", "H 1.96"], "heights_over_the_clean_slab's_highest_atom_but_H_ang": [2.75, 1.51, 4.23, 1.93, 4.52], "slab_bonds_parted": {"H–Si": 1}, "largest_move_of_a_slab_atom_but_H_ang": 0.14, "bader_charge_e": 0.75, "atoms'_Hirshfeld_moments_muB": [0.0, 0.0, 0.0, 0.0, 0.0], "moment_of_the_cell_muB": 0.0, "highest_filled_and_lowest_empty_level_on_the_mesh_from_the_vacuum_eV": [-4.97, -3.57], "distance_to_its_periodic_image_ang": 7.8, "atoms_from_its_middle_ang": ["Sn -1.82 0.75 -0.24", "Sn -0.13 -1.92 -1.48", "Sn -0.06 -1.09 1.24", "Sn 1.31 0.55 -1.06", "Sn 0.70 1.71 1.53"], "nearest_slab_atoms_ang": ["H -0.98 2.26 0.67", "Si -0.85 1.24 -2.86", "H 2.68 -2.33 -1.56", "H -0.16 -4.99 -1.59", "H -3.25 -1.92 -1.59", "H -2.94 3.40 -1.66", "H 2.31 3.57 -1.62", "Si 1.12 -3.47 -4.17", "Si -1.74 -0.58 -4.14"]}}, "lone_adatom": {"binding_against_the_free_atom_eV": {"r²SCAN+rVV10": 1.04, "PBEsol": 1.61, "rev-vdW-DF2": 1.14}, "in_r²SCAN+rVV10": {"each_atom's_nearest_in_the_slab_ang": ["H 2.74, H 2.74, Si 2.77, Si 2.77, Si 2.94, Si 2.94, Si 2.94"], "heights_over_the_clean_slab's_highest_atom_but_H_ang": [0.35], "largest_move_of_a_slab_atom_but_H_ang": 0.16, "bader_charge_e": 0.29, "atoms'_Hirshfeld_moments_muB": [0.0], "moment_of_the_cell_muB": 0.0, "highest_filled_and_lowest_empty_level_on_the_mesh_from_the_vacuum_eV": [-4.13, -3.53]}}, "free_atom's_unpaired_electrons": {"r²SCAN+rVV10": 2.0, "PBEsol": 2.0, "rev-vdW-DF2": 2.0, "HSE06+D3(BJ)": 2.0}, "clean_slab_in_r²SCAN+rVV10": {"band_edges_from_the_vacuum_on_a_2x2_mesh_through_Gamma_eV": [-5.19, -3.77]}, "other_runs": "Those of the lone adatom, the clean slab and the other references are in this pair's record of two atoms, and each smaller cluster's in its own.", "notes_on_the_results": {"doubts": ["The lone adatom is only metastable. A separate search found one that stretches or opens a bond of the surface, and is more strongly bound by 0.67 eV in PBEsol (29% of its binding), 1.05 eV in rev-vdW-DF2 (48% of its binding) and 1.13 eV in r²SCAN+rVV10 (52% of its binding).", "With 2, 3, 4 and 5 Sn a reacted structure lies lower in r²SCAN+rVV10, so the intact ones that the energies use are only metastable.", "The program questioned the state or energy of the free atom in PBEsol (fractionally_occupied_shell) and the free atom in rev-vdW-DF2 (fractionally_occupied_shell)."]}, "run_times": ["relaxations with a learned potential, and not DFT, 4 runs (85 atoms): 2 to 33 s each on one shared H100.", "search for a cluster's structures on the learned potential PET-MAD-S v1.6.0 (85 atoms): 304 s on 8 vCPUs (Intel Xeon).", "search for a cluster's structures on the learned potential PET-OMat-S v1.0.0 (85 atoms): 293 s on 8 vCPUs (AMD EPYC).", "r²SCAN+rVV10 points of a first look at a cluster, in the DFT code, 6 runs (85 atoms): 71 to 143 s each on 8 vCPUs (AMD EPYC, AMD EPYC 9755, Intel Xeon).", "r²SCAN+rVV10 points of a first look at a cluster (first steps chosen on PET-MAD-S v1.6.0, corrected to them), in the DFT code, 7 runs (85 atoms): 83 to 382 s each on 8 vCPUs (AMD EPYC, AMD EPYC 9755, Intel Xeon).", "r²SCAN+rVV10 points of a first look at a cluster (first steps chosen on PET-OMat-S v1.0.0, corrected to them), in the DFT code, 8 runs (85 atoms): 77 to 219 s each on 8 vCPUs (AMD EPYC, AMD EPYC 9755, Intel Xeon).", "r²SCAN+rVV10 points that relax a cluster (first steps chosen on PET-OMat-S v1.0.0, corrected to them), in the DFT code, 2 runs (85 atoms): 60 to 84 s each on 8 vCPUs (AMD EPYC).", "r²SCAN+rVV10 points that relax a cluster, in the DFT code, 3 runs (85 atoms): 17 to 65 s each on 8 vCPUs (AMD EPYC, Intel Xeon).", "r²SCAN+rVV10 points that relax a cluster (first steps chosen on PET-MAD-S v1.6.0, corrected to them), in the DFT code (85 atoms): 39 s on 8 vCPUs (AMD EPYC).", "r²SCAN+rVV10 points that relax a cluster, with the search for lower states (first steps chosen on PET-OMat-S v1.0.0, corrected to them), in the DFT code, 2 runs (85 atoms): 208 to 239 s each on 16 vCPUs (AMD EPYC).", "r²SCAN+rVV10 points that relax a cluster, with the search for lower states, in the DFT code, 2 runs (85 atoms): 164 to 182 s each on 16 vCPUs (AMD EPYC, Intel Xeon).", "r²SCAN+rVV10 points that relax a cluster, with the search for lower states (first steps chosen on PET-MAD-S v1.6.0, corrected to them), in the DFT code (85 atoms): 146 s on 16 vCPUs (AMD EPYC).", "PBEsol points that relax a cluster, with the search for lower states (first steps chosen on PET-OMat-S v1.0.0, corrected to them), in the DFT code (85 atoms): 174 s on 16 vCPUs (AMD EPYC).", "rev-vdW-DF2 points that relax a cluster, with the search for lower states (first steps chosen on PET-OMat-S v1.0.0, corrected to them), in the DFT code (85 atoms): 165 s on 16 vCPUs (AMD EPYC).", "r²SCAN+rVV10 single points of a cluster lifted off its slab, with the search for lower states, in the DFT code, 2 runs (5 atoms): 143 s each on 8 vCPUs (AMD EPYC, Intel Xeon).", "PBEsol points that relax a cluster, with the search for lower states, in the DFT code (85 atoms): 141 s on 16 vCPUs (Intel Xeon).", "rev-vdW-DF2 points that relax a cluster, with the search for lower states, in the DFT code (85 atoms): 76 s on 16 vCPUs (AMD EPYC)."]}